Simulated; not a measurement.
{"formula": "LiCm(CO3)2", "space_group": "C2/c", "property": "effective masses", "method": {"name": "r²SCAN without spin–orbit coupling or phonons, as the bare bands' conductivity masses, averaged over each edge's carriers at 300 K", "program": "The DFT code and BoltzTraP2 26.3.1"}, "notes": ["A carrier's mass is the harmonic mean over directions.", "The distance to the next band is the least at one k-point, among the states within 0.1 eV of the edge.", "A density-of-states mass is that of one band with both spins which would hold as many carriers.", "The moments are held in their order, which a real crystal may have lost at 300 K. Another order, even of nearly the same energy, can halve or double a heavy mass.", "In reality an actinide's 5f bands are much changed by spin–orbit coupling and by correlation, which are left out, so the figures for any edge that is made of them are only a rough guide.", "Coordinates of k are in the reciprocal axes of the conventional cell.", "The remaining notes are on the crystal's structure and ground state.", "Nearly all the compounds of Cm from which the hull is built are copies of like elements' compounds, so a missing competing phase is likelier than usual.", "The gap in r²SCAN is typically 20 to 30% too narrow, by our tests.", "With spin–orbit coupling a gap in r²SCAN is usually too narrow, so it needn't be nearer the real one than the gap without.", "r²SCAN can choose the wrong magnetic order, or give one to a crystal that really has none."], "caution": "Some of these results are doubtful; see the notes after them.", "values": {"electron_mass_mₑ": 16, "electron_masses_by_direction_mₑ": {"at 12° from the normal to the bc plane": 13, "along b": 16, "at 12° from c": 20}, "electron_density_of_states_mass_mₑ": 6.8, "effective_density_of_conduction_states_at_300_K_per_cm3": 4.4e+20, "conduction_bottom_at": "zone-boundary point k = (1, 0, 0)", "distance_to_the_next_conduction_band_of_its_spin_eV": 0.0, "distance_to_the_conduction_bottom_of_the_other_spin_eV": 1.09, "hole_mass_mₑ": 3.1, "hole_masses_by_direction_mₑ": {"at 9° from a": 1.8, "at 9° from the normal to the ab plane": 3.0, "along b": 11}, "hole_density_of_states_mass_mₑ": 2.2, "effective_density_of_valence_states_at_300_K_per_cm3": 7.9e+19, "valence_top_at": "zone-boundary point k = (1, 0, 0)", "distance_to_the_next_valence_band_of_its_spin_eV": 0.19, "distance_to_the_valence_top_of_the_other_spin_eV": 0.61}, "structure": {"cell": {"a": 9.976, "b": 7.76, "c": 6.783, "beta": 124.57}, "sites": [["Li", "4e", 0, 0.2455, 0.25], ["Cm", "4e", 0, 0.8042, 0.25], ["C", "8f", 0.2304, 0.4459, 0.6292], ["O", "8f", 0.1201, 0.3326, 0.5598], ["O", "8f", 0.1204, 0.0814, 0.1924], ["O", "8f", 0.2017, 0.4092, 0.022]], "relaxed_in": "r²SCAN", "starting_structure": "a guess, made by putting other elements into another crystal's structure, with its cell estimated from like compounds, by learned potentials and a fit to DFT's volumes"}, "ground_state": {"method": "r²SCAN", "program": "dft", "energy_above_hull_meV_per_atom": 0, "magnetic_order": "ferromagnetic", "kind_of_order_is_decided_in_this_method": false}, "notes_on_the_results": {"notes": ["The remaining notes are on the crystal's structure and ground state.", "The magnetic order is undecided, since the lowest states are too close to rank with confidence.", "The gap depends on the order: in r²SCAN and on the same k-points, another state, with opposed spins and no net moment, has a gap that is 0.21 eV wider."], "on_the_method": {"known_error": "We have no test on magnets or on bands as narrow as its electrons' and holes', whose masses depend strongly on the functional, and whose real carriers often hop as small polarons."}}, "run_times": {"this_property": ["r²SCAN single point with band energies, 5 runs (20 atoms, 192 k-points, spin-polarised): from 32 s (bands at 70 k-points) to 1.8 min (bands at 283 k-points) on 16 vCPUs (Intel Xeon), summing to 5.9 min.", "BoltzTraP2, band interpolation and Boltzmann transport (20 atoms, 18 bands, 411 irreducible k-points): 11 s on 4 vCPUs (Intel Xeon).", "Together these used 96 vCPU-minutes."]}}